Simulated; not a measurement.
{"formula": "Fr4Pb3Cl10", "space_group": "I4/mmm", "property": "orbital make-up of the electronic states", "method": {"name": "r²SCAN+rVV10, with Löwdin's projections of the states", "program": "our DFT code", "known_error": "In our tests on 61 crystals, our DFT code and VASP agreed within 0.05 eV on a centre and 1 point on a share nine times in ten, but another choice of orbitals often changes a share by 10 to 60% of itself, and typically moves a centre by 0.1 eV, or by 0.3 for an early metal's d and 0.7 for a metal's p."}, "notes": ["Our DFT code projects the states on free atoms' orbitals, made orthogonal by Löwdin's method, and our own script averages over energy, so counts and shares are approximate.", "A shell's centre is the mean energy of the middle 80% of its filled states, over all its element's atoms, and its marks are the means around their 10% and 90% points. Its count includes its share of the bonds, so a formally empty shell has one too.", "Energies are from the valence-band top, and states are counted down to −17 eV. A shell may have gaps between its marks, so its centre is a mean and needn't be a level. Weight in a distant band can pull a mark far out, and the centre too.", "The shares of the highest filled and the lowest empty state are means over any states that are degenerate with them. Those within 0.3 eV can differ, since a flatter band nearby can outweigh that state.", "The rest of the states lies in shells that aren't named, such as most elements' outer s, or in no orbital, as between the atoms. Most metals' empty p shells aren't projected on, so their neighbours' counts and shares take in part of that weight.", "These states are calculated without spin–orbit coupling, which would split Pb 6p.", "The remaining notes are on the crystal's structure and ground state.", "Nearly all the compounds of Fr from which the hull is built are copies of like elements' compounds, so a missing competing phase is likelier than usual.", "Without spin–orbit coupling, the gap in r²SCAN+rVV10 of a halide of Tl or Pb is typically about 10% too narrow.", "With spin–orbit coupling a gap in r²SCAN+rVV10 is usually too narrow, so it needn't be nearer the real one than the gap without."], "structure": {"cell": {"a": 5.626, "c": 39.813}, "sites": [["Fr", "4e", 0, 0, 0.3002], ["Fr", "4e", 0, 0, 0.4314], ["Pb", "2a", 0, 0, 0], ["Pb", "4e", 0, 0, 0.1427], ["Cl", "4c", 0, 0.5, 0], ["Cl", "4e", 0, 0, 0.0709], ["Cl", "4e", 0, 0, 0.2134], ["Cl", "8g", 0, 0.5, 0.1383]], "relaxed_in": "r²SCAN+rVV10", "starting_structure": "a guess, made by putting other elements into another crystal's structure, with its cell estimated from like compounds, by learned potentials and a fit to DFT's volumes"}, "values": {"filled_shells": {"Pb 6s": {"electrons_per_atom": 1.9, "centre_eV": -6.68, "lower_mark_eV": -9.4, "upper_mark_eV": -1.1}, "Pb 6p": {"electrons_per_atom": 1.3, "centre_eV": null, "lower_mark_eV": null, "upper_mark_eV": -2.5}, "Cl 3p": {"electrons_per_atom": 5.6, "centre_eV": -2.7, "lower_mark_eV": -4.3, "upper_mark_eV": -2.0}}, "shares_within_0.3_eV_of_the_valence_band_top_percent": {"Cl 3p": 63, "Pb 6s": 31, "Pb 6p": 4, "the rest": 2}, "shares_within_0.3_eV_of_the_conduction_band_bottom_percent": {"Pb 6p": 82, "Cl 3p": 3, "the rest": 15}, "shares_of_the_highest_filled_state_percent": {"Cl 3p": 65, "Pb 6s": 32, "Pb 6p": 2, "the rest": 1}, "shares_of_the_lowest_empty_state_percent": {"Pb 6p": 84, "Cl 3p": 1, "the rest": 16}}, "ground_state": {"method": "r²SCAN+rVV10", "program": "our DFT code", "energy_above_hull_meV_per_atom": 8, "magnetic_order": "none"}, "notes_on_the_results": {"notes": ["Part of Pb 6p lies far down, among the s bands, which pull its lower mark down to −15.1 eV, and can pull its centre too, which comes out at −5.79 eV, so neither is given as a value."]}, "run_times": {"this_property": ["Our DFT code, r²SCAN+rVV10 single point with density of states (17 atoms, 5×5×5 k-mesh, 10×10×10 k-mesh for the density of states): 98 s on 16 vCPUs (Intel Xeon)."]}}